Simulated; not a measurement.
{"series": "The ideal strength of fluorite-type crystals in compression along [1 1 0]", "what_changes": "the crystal", "about": "These values are gathered from the members' own records, and the series may have further members that aren't given here. A pair of members is compared in the methods that have both. The methods disagree on it if two put it in opposite orders, each by more than any stated margin, and it's otherwise too close to tell if one is within that margin. Signs are counted likewise. A percentage is null where the mean size is within the margin. Agreement between methods doesn't show that they're right.", "quantities": [{"quantity": "the peak stress, in GPa", "methods_and_checks": ["The ideal strength is the first peak of the true stress against the engineering strain, along a path that keeps the cell's periodicity and the symmetry that the load leaves. It is an upper bound for a crystal with no defects, and real ones usually fail far below it. Each functional followed its own path in VASP 6.6.1 (a patched build). Values of this sort haven't been checked against measurements."], "members": [{"member": "fluorite-type CoSi2", "note": "In r²SCAN the path becomes unstable at about 5.7% strain and 8.28 GPa, which is 34% of its highest stress, by a soft phonon at q = (0.5, 0.5, -0.5). Beyond that the crystal would leave this path. It may fail there, or turn into a less symmetric form that carries more, which wasn't followed.", "r2SCAN": 24.2, "PBEsol": 19.7, "RPBE": 19.0}, {"member": "fluorite-type PtAl2", "note": "In r²SCAN the path becomes unstable at about 5.3% strain and 3.72 GPa, which is 92% of its highest stress, by a soft phonon at q = (0.5, 0.5, -0.5). Beyond that the crystal would leave this path. It may fail there, or turn into a less symmetric form that carries more, which wasn't followed.", "r2SCAN": 4.06, "PBEsol": 3.7, "RPBE": 3.44}], "agreement": {"margin": 0.2, "all methods": {"on_each_member's_sign": {"agree": 2, "disagree": 0}, "on_each_pair's_order": {"agree": 1, "disagree": 0}}, "PBEsol against r2SCAN": {"on_each_member's_sign": {"agree": 2, "disagree": 0}, "on_each_pair's_order": {"agree": 1, "disagree": 0}, "mean_difference": -2.43, "mean_absolute_difference_as_percent_of_the_mean_size": 17.2, "mean_absolute_difference_in_changes_between_members_as_percent_of_their_mean_size": 20.6}, "RPBE against r2SCAN": {"on_each_member's_sign": {"agree": 2, "disagree": 0}, "on_each_pair's_order": {"agree": 1, "disagree": 0}, "mean_difference": -2.91, "mean_absolute_difference_as_percent_of_the_mean_size": 20.6, "mean_absolute_difference_in_changes_between_members_as_percent_of_their_mean_size": 22.7}}}, {"quantity": "the strain at the peak, in per cent", "methods_and_checks": ["The ideal strength is the first peak of the true stress against the engineering strain, along a path that keeps the cell's periodicity and the symmetry that the load leaves. It is an upper bound for a crystal with no defects, and real ones usually fail far below it. Each functional followed its own path in VASP 6.6.1 (a patched build). Values of this sort haven't been checked against measurements."], "members": [{"member": "fluorite-type CoSi2", "note": "In r²SCAN the path becomes unstable at about 5.7% strain and 8.28 GPa, which is 34% of its highest stress, by a soft phonon at q = (0.5, 0.5, -0.5). Beyond that the crystal would leave this path. It may fail there, or turn into a less symmetric form that carries more, which wasn't followed.", "r2SCAN": 20.0, "PBEsol": 19.0, "RPBE": 19.0}, {"member": "fluorite-type PtAl2", "note": "In r²SCAN the path becomes unstable at about 5.3% strain and 3.72 GPa, which is 92% of its highest stress, by a soft phonon at q = (0.5, 0.5, -0.5). Beyond that the crystal would leave this path. It may fail there, or turn into a less symmetric form that carries more, which wasn't followed.", "r2SCAN": 7.0, "PBEsol": 6.6, "RPBE": 6.7}], "agreement": {"margin": 2.0, "all methods": {"on_each_member's_sign": {"agree": 2, "disagree": 0}, "on_each_pair's_order": {"agree": 1, "disagree": 0}}, "PBEsol against r2SCAN": {"on_each_member's_sign": {"agree": 2, "disagree": 0}, "on_each_pair's_order": {"agree": 1, "disagree": 0}, "mean_difference": -0.7, "mean_absolute_difference_as_percent_of_the_mean_size": 5.2, "mean_absolute_difference_in_changes_between_members_as_percent_of_their_mean_size": 4.6}, "RPBE against r2SCAN": {"on_each_member's_sign": {"agree": 2, "disagree": 0}, "on_each_pair's_order": {"agree": 1, "disagree": 0}, "mean_difference": -0.65, "mean_absolute_difference_as_percent_of_the_mean_size": 4.8, "mean_absolute_difference_in_changes_between_members_as_percent_of_their_mean_size": 5.4}}}]}